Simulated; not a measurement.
{"material": "Pm-3m ScPt₃(100) on I4/mmm Ca₄As₂O(001)", "family": "metals on semiconductors and insulators", "design": {"substrate": "Ca4As2O", "film": "ScPt3", "fit": 1}, "method": "One abrupt interface between two stoichiometric slabs in vacuum, at 0 K, with the film strained to the substrate. Indices are on the axes of each space group's standard setting. Each crystal was relaxed beforehand in r²SCAN+rVV10 in VASP. The learned potential PET-MAD ranked its faces and endings, and with D3 chose the arrangement, and but for magnetic metals and some other magnets set the film's thinning and inner displacements and each slab's far face, which DFT holds as they are. r²SCAN+rVV10 in our DFT code (PAW, 480 eV, dipole correction) relaxed up to 6 Å on each side of the interface, and the same atoms of each slab alone, for up to three pairs of endings. The values are those of the pair with the highest work of separation less the cost of its two cuts, which is the potential's less what the bare slabs gain in DFT. Band edges are those of the unstrained bulk crystals in HSE06, plus any spin–orbit shift from r²SCAN in VASP, lined up by the atoms' potentials in each slab's middle, and followed to the interface along any field there.", "check_against_measurements": {"summary": "The barriers were compared with published measurements on 249 pairs, whatever face was measured and with a pair's two barriers related by its measured gap, and were 0.45 eV off for electrons and 0.53 for holes (root mean square), with the largest misses on wide gaps. Their differences between two substrates under one metal beat predicting none, though for electrons only narrowly without the gaps of over 5 eV, but those between two metals on one substrate didn't: they were 0.44 eV off against 0.38, though 70% of those measured at 0.2 eV or more had the right sign. The works were compared with those of 62 pairs, mostly from liquid drops on ceramics or glass and then raised by 28% (the median by which the solid metals' calculated surface energies exceed their liquids' measured surface tensions), and were 0.76 J/m² too high on average, most of all on nitrides, SiC and diamond, and their differences were worse than predicting none (1.04 against 0.54 J/m²). The dipole is unchecked. Where two metals' barriers were calculated to differ by 0.65 eV or more, the measured difference was typically a third of that, so a ranking of metals is the calculation's, and may not hold in real contacts. The 25 electron barriers that were calculated at 0.6 eV or less, with 1.5 eV or more for holes, were 0.5 eV too low on average. About a fifth of the library was added after this comparison: most of its magnets, ordered alloys and semimetals, every crystal of over 24 atoms, and those with Pr, Nd or a noble gas. Eleven electron barriers with those metals, seven of them Cr's, were then 0.77 eV off, or 0.43 without Cr on BN, which was 2.2 eV too low. Three more were stopped unfinished.", "properties": {"electron barrier": {"bar": "missed, with an error in a change of substrate of 0.63 eV, against a bar of 0.40 and 1.31 for predicting no change", "least_change_taken_as_resolved": "0.65 eV"}, "hole barrier": {"bar": "missed, with an error in a change of substrate of 0.80 eV, against a bar of 0.40 and 1.71 for predicting no change", "least_change_taken_as_resolved": "0.8 eV"}}, "failed": {"a barrier's change between two metals on one substrate": "an error of 0.44 eV, against a bar of 0.40 and 0.38 for predicting no change", "work of separation": "an error in a change of 1.04 J/m², against a bar of 0.45 and 0.54 for predicting no change"}}, "known_limit": "Against measurements of liquid metals on crystals with a gap, this method's works of separation did worse than predicting no change. They are those of ideal, clean faces, and can be many times the measured ones, above all on diamond, SiC and nitrides. Our DFT code often warns that a k-mesh, which is shifted off Γ, lacks the crystal's symmetry. For 107 bulk crystals with that warning, the HSE06 gaps were within 0.1 eV of VASP's. Its effect on the slabs is untested.", "warnings": ["Nothing tests how far the two crystals would react in time, or whether this interface could be grown. Other faces, endings or oxygen contents can give very different values."], "substrate": {"formula": "Ca4As2O", "space_group": "I4/mmm", "lattice_lengths_A": [4.53, 4.53, 15.358], "face": "(001)", "cells_in_the_ending": 1, "outer_planes_before_relaxing": "Ca, As at 0.5 Å, Ca₂O at 2.6 Å", "on_the_relaxed_bare_face": "each element's outermost atom lies at a depth of 0.0 Å for Ca, 0.4 Å for As and 2.5 Å for O", "hse06_gap_eV": 1.86, "r2scan_rvv10_gap_without_spin_orbit_coupling_eV": 1.55, "spin_orbit_coupling_included": true, "bare_ionisation_energy_eV": 3.9, "bare_electron_affinity_eV": 2.04}, "film": {"formula": "ScPt3", "space_group": "Pm-3m", "lattice_lengths_A": [3.973, 3.973, 3.973], "face": "(100)", "cells_in_the_ending": 1, "outer_planes_before_relaxing": "Pt₂, ScPt at 2.0 Å", "on_the_relaxed_bare_face": "each element's outermost atom lies at a depth of 0.0 Å for Pt and 1.8 Å for Sc", "note": "The lattice lengths are the unstrained crystal's, and the bare levels the strained film's.", "bare_work_function_eV": 5.29}, "fit": "5 cells of ScPt₃(100) on 4 of Ca₄As₂O(001), with [02-1] along [010], in 82.1 Å² and 144 atoms; the film is strained by +2.0% and +2.0% in the plane and −1.9% along its normal", "values": {"electron_barrier_eV": 0.63, "hole_barrier_eV": 1.23, "work_of_separation_J_per_m2": 1.88, "shortest_distance_across_A": 2.53, "interface_dipole_eV": 2.62}, "standard_errors": {}, "definitions": {"electron_barrier_eV": "The substrate's conduction edge less the Fermi level.", "hole_barrier_eV": "The Fermi level less the substrate's valence edge.", "work_of_separation_J_per_m2": "The energy to part the interface into two relaxed slabs, with the film still strained.", "shortest_distance_across_A": "The shortest distance between an atom of the substrate and one of the film.", "interface_dipole_eV": "How far joining raises the film's levels against the substrate's, from where a common vacuum level puts them."}, "search": ["the learned potential PET-MAD, with D3's dispersion, relaxed 32 placings of 2 pairs of endings, and has a work of separation of 2.17 J/m² for this one", "Ca₄As₂O ends, before relaxing and in one cell of its face, in Ca, As at 0.5 Å, Ca₂O at 2.6 Å", "ScPt₃ ends, before relaxing and in one cell of its face, in Pt₂, ScPt at 2.0 Å"], "other_endings": ["in the same DFT with ScPt₃ ending in ScPt, Pt₂ at 2.0 Å, which ranks 0.42 J/m² behind: electron barrier 0.06 eV, hole barrier 1.80 eV, dipole +2.46 eV and work of separation 1.47 J/m², with a bare work function of 4.57 eV for ScPt₃ and Pt–Ca nearest across (its joined cell's furthest atom, of Sc, moved 0.39 Å; less sure, for charge in r²SCAN's own bands)"], "bonding": "shortest distance across 2.53 Å (Pt–Ca, the film's atom first); contacts within 1.17 times their covalent radii and 0.7 Å of both atoms' shortest: Pt–Ca 12.2 per nm² at 2.53–2.91 Å, Pt–As 9.7 per nm² at 2.71–2.79 Å", "structure": {"cell_A": [[9.061, 0.0, 0.0], [0.0, 9.061, 0.0], [0.0, 0.0, 46.08]], "symbols": "Ca As Ca Ca O As Ca Ca As Ca Ca O As Ca Ca As Ca Ca O As Ca Ca As Ca Ca O As Ca Ca As Ca Ca O As Ca Ca As Ca Ca O As Ca Ca As Ca Ca O As Ca Ca As Ca Ca O As Ca Ca As Ca Ca O As Ca Ca As Ca Ca O As Ca Ca As Ca Ca O As Ca Ca As Ca Ca O As Ca Sc Pt Pt Pt Sc Pt Pt Pt Sc Pt Pt Pt Sc Pt Pt Pt Sc Pt Pt Pt Sc Pt Pt Pt Sc Pt Pt Pt Sc Pt Pt Pt Sc Pt Pt Pt Sc Pt Pt Pt Sc Pt Pt Pt Sc Pt Pt Pt Sc Pt Pt Pt Sc Pt Pt Pt Sc Pt Pt Pt", "substrate_atoms": 84, "positions_from_the_learned_potential_A": [[0.0, 0.0, 7.0], [2.26, 2.26, 7.4], [2.26, 0.0, 9.51], [9.06, 2.27, 9.52], [9.06, 9.06, 9.47], [2.27, 2.27, 11.61], [0.0, 0.0, 12.14], [2.27, 2.27, 14.56], [0.0, 0.0, 15.09], [0.0, 2.27, 17.19], [2.27, 0.0, 17.19], [2.27, 2.27, 17.19], [4.53, 4.53, 19.29], [2.27, 2.27, 19.82], [0.0, 0.0, 22.24], [2.27, 2.27, 22.77], [2.26, 8.98, 24.8], [0.08, 2.27, 24.83], [0.0, 9.06, 24.75], [2.26, 2.28, 27.05], [4.54, 4.55, 27.22], [0.0, 4.53, 7.0], [2.26, 6.79, 7.4], [2.26, 4.53, 9.51], [9.06, 6.8, 9.52], [9.06, 4.53, 9.47], [2.27, 6.8, 11.61], [0.0, 4.53, 12.14], [2.27, 6.8, 14.56], [0.0, 4.53, 15.09], [0.0, 6.8, 17.19], [2.27, 4.53, 17.19], [2.27, 6.8, 17.19], [4.53, 9.06, 19.29], [2.27, 6.8, 19.82], [0.0, 4.53, 22.24], [2.27, 6.8, 22.77], [2.26, 4.61, 24.83], [8.98, 6.79, 24.82], [9.06, 4.53, 24.78], [2.25, 6.79, 27.04], [4.53, 9.05, 27.29], [4.53, 0.0, 7.0], [6.79, 2.26, 7.4], [6.79, 0.0, 9.51], [4.53, 2.27, 9.52], [4.53, 9.06, 9.47], [6.8, 2.27, 11.61], [4.53, 0.0, 12.14], [6.8, 2.27, 14.56], [4.53, 0.0, 15.09], [4.53, 2.27, 17.19], [6.8, 0.0, 17.19], [6.8, 2.27, 17.19], [9.06, 4.53, 19.29], [6.8, 2.27, 19.82], [4.53, 0.0, 22.24], [6.8, 2.27, 22.77], [6.8, 0.08, 24.81], [4.45, 2.27, 24.82], [4.53, 9.06, 24.78], [6.81, 2.27, 27.05], [9.05, 4.53, 27.36], [4.53, 4.53, 7.0], [6.79, 6.79, 7.4], [6.79, 4.53, 9.51], [4.53, 6.8, 9.52], [4.53, 4.53, 9.47], [6.8, 6.8, 11.61], [4.53, 4.53, 12.14], [6.8, 6.8, 14.56], [4.53, 4.53, 15.09], [4.53, 6.8, 17.19], [6.8, 4.53, 17.19], [6.8, 6.8, 17.19], [9.06, 9.06, 19.29], [6.8, 6.8, 19.82], [4.53, 4.53, 22.24], [6.8, 6.8, 22.77], [6.8, 4.45, 24.82], [4.61, 6.8, 24.81], [4.53, 4.53, 24.75], [6.8, 6.78, 27.04], [0.01, 9.05, 27.22], [1.8, 0.89, 39.08], [0.89, 7.23, 39.03], [2.71, 8.14, 37.14], [9.05, 9.05, 37.14], [1.8, 0.89, 35.18], [0.89, 7.23, 35.18], [2.7, 8.15, 33.25], [9.05, 9.04, 33.24], [1.9, 0.92, 31.32], [0.88, 7.12, 31.34], [2.71, 8.08, 29.31], [9.04, 9.04, 29.78], [3.61, 6.33, 39.08], [2.71, 3.61, 39.03], [4.52, 4.52, 37.14], [1.8, 5.42, 37.14], [3.61, 6.32, 35.18], [2.71, 3.61, 35.18], [4.52, 4.51, 33.24], [1.79, 5.42, 33.28], [3.59, 6.43, 31.32], [2.59, 3.62, 31.34], [4.52, 4.51, 29.78], [1.93, 5.4, 29.31], [7.24, 8.14, 39.08], [6.33, 5.42, 39.03], [8.14, 6.33, 37.14], [5.42, 7.23, 37.14], [7.24, 8.14, 35.18], [6.33, 5.42, 35.18], [8.14, 6.32, 33.28], [5.41, 7.23, 33.25], [7.13, 8.11, 31.32], [6.44, 5.4, 31.34], [8.16, 6.46, 29.31], [5.49, 7.24, 29.31], [9.05, 4.51, 39.08], [8.14, 1.8, 39.03], [0.9, 2.7, 37.14], [7.24, 3.61, 37.14], [9.05, 4.51, 35.18], [8.14, 1.8, 35.18], [0.89, 2.71, 33.28], [7.24, 3.61, 33.28], [9.05, 4.51, 31.16], [8.16, 1.91, 31.34], [0.87, 2.58, 29.3], [7.11, 3.63, 29.3], [5.42, 2.7, 39.08], [4.52, 9.05, 39.03], [6.33, 0.89, 37.14], [3.61, 1.8, 37.14], [5.42, 2.7, 35.18], [4.52, 9.04, 35.18], [6.34, 0.88, 33.25], [3.62, 1.8, 33.25], [5.45, 2.6, 31.32], [4.51, 9.05, 31.24], [6.33, 0.95, 29.32], [3.55, 1.79, 29.32]], "relaxed_positions_A": [[0.0, 0.0, 7.0], [2.26, 2.26, 7.4], [2.26, 0.0, 9.51], [9.06, 2.27, 9.52], [9.06, 9.06, 9.47], [2.27, 2.27, 11.61], [0.0, 0.0, 12.14], [2.27, 2.27, 14.56], [0.0, 0.0, 15.09], [0.0, 2.27, 17.19], [2.27, 0.0, 17.19], [2.27, 2.27, 17.19], [4.53, 4.53, 19.29], [2.27, 2.27, 19.82], [0.0, 0.0, 22.24], [2.27, 2.27, 22.77], [2.27, 9.01, 24.81], [0.06, 2.27, 24.84], [0.0, 9.06, 24.73], [2.27, 2.29, 27.01], [4.54, 4.55, 27.24], [0.0, 4.53, 7.0], [2.26, 6.79, 7.4], [2.26, 4.53, 9.51], [9.06, 6.8, 9.52], [9.06, 4.53, 9.47], [2.27, 6.8, 11.61], [0.0, 4.53, 12.14], [2.27, 6.8, 14.56], [0.0, 4.53, 15.09], [0.0, 6.8, 17.19], [2.27, 4.53, 17.19], [2.27, 6.8, 17.19], [4.53, 9.06, 19.29], [2.27, 6.8, 19.82], [0.0, 4.53, 22.24], [2.27, 6.8, 22.77], [2.26, 4.59, 24.84], [9.01, 6.79, 24.84], [9.06, 4.53, 24.75], [2.24, 6.8, 27.0], [4.53, 9.05, 27.32], [4.53, 0.0, 7.0], [6.79, 2.26, 7.4], [6.79, 0.0, 9.51], [4.53, 2.27, 9.52], [4.53, 9.06, 9.47], [6.8, 2.27, 11.61], [4.53, 0.0, 12.14], [6.8, 2.27, 14.56], [4.53, 0.0, 15.09], [4.53, 2.27, 17.19], [6.8, 0.0, 17.19], [6.8, 2.27, 17.19], [9.06, 4.53, 19.29], [6.8, 2.27, 19.82], [4.53, 0.0, 22.24], [6.8, 2.27, 22.77], [6.79, 0.05, 24.82], [4.48, 2.26, 24.82], [4.53, 9.06, 24.75], [6.82, 2.26, 27.01], [9.05, 4.53, 27.43], [4.53, 4.53, 7.0], [6.79, 6.79, 7.4], [6.79, 4.53, 9.51], [4.53, 6.8, 9.52], [4.53, 4.53, 9.47], [6.8, 6.8, 11.61], [4.53, 4.53, 12.14], [6.8, 6.8, 14.56], [4.53, 4.53, 15.09], [4.53, 6.8, 17.19], [6.8, 4.53, 17.19], [6.8, 6.8, 17.19], [9.06, 9.06, 19.29], [6.8, 6.8, 19.82], [4.53, 4.53, 22.24], [6.8, 6.8, 22.77], [6.8, 4.48, 24.83], [4.58, 6.8, 24.81], [4.53, 4.53, 24.73], [6.79, 6.77, 27.0], [0.01, 9.06, 27.24], [1.8, 0.89, 39.12], [0.89, 7.23, 39.07], [2.71, 8.14, 37.18], [9.05, 9.05, 37.18], [1.8, 0.89, 35.21], [0.89, 7.23, 35.22], [2.7, 8.15, 33.28], [9.05, 9.04, 33.28], [1.88, 0.91, 31.36], [0.88, 7.16, 31.38], [2.72, 8.07, 29.35], [9.04, 9.04, 29.77], [3.61, 6.33, 39.12], [2.7, 3.61, 39.07], [4.52, 4.52, 37.18], [1.8, 5.42, 37.18], [3.61, 6.33, 35.21], [2.71, 3.61, 35.22], [4.52, 4.51, 33.28], [1.79, 5.42, 33.31], [3.59, 6.41, 31.36], [2.63, 3.62, 31.38], [4.52, 4.51, 29.77], [1.92, 5.42, 29.4], [7.24, 8.14, 39.12], [6.33, 5.42, 39.07], [8.14, 6.33, 37.18], [5.42, 7.23, 37.18], [7.23, 8.14, 35.21], [6.33, 5.42, 35.22], [8.14, 6.32, 33.31], [5.41, 7.23, 33.28], [7.14, 8.12, 31.37], [6.41, 5.4, 31.38], [8.14, 6.45, 29.39], [5.49, 7.24, 29.36], [9.05, 4.51, 39.12], [8.14, 1.8, 39.07], [0.9, 2.7, 37.18], [7.24, 3.61, 37.18], [9.05, 4.51, 35.21], [8.14, 1.8, 35.22], [0.89, 2.71, 33.31], [7.24, 3.61, 33.31], [9.05, 4.51, 31.25], [8.16, 1.88, 31.38], [0.89, 2.58, 29.39], [7.12, 3.61, 29.39], [5.42, 2.7, 39.12], [4.52, 9.05, 39.07], [6.33, 0.89, 37.18], [3.61, 1.8, 37.18], [5.42, 2.7, 35.21], [4.52, 9.04, 35.22], [6.33, 0.87, 33.28], [3.63, 1.8, 33.28], [5.44, 2.61, 31.36], [4.52, 9.04, 31.27], [6.32, 0.95, 29.36], [3.55, 1.79, 29.36]], "largest_force_eV_per_A": 0.022}, "run_times": ["structure search with the learned potential PET-MAD and D3 (144 atoms): 185 s on 16 vCPUs (AMD EPYC).", "r²SCAN+rVV10 potentials and edges of a bulk crystal in our DFT code (7 atoms): 5 s on 16 vCPUs (AMD EPYC).", "HSE06 band edges of a bulk crystal in our DFT code (7 atoms): 9 s on 16 vCPUs (AMD EPYC).", "r²SCAN+rVV10 relaxation of a slab in our DFT code, 5 runs (60 to 144 atoms): 39 to 466 s each on 16 vCPUs (AMD EPYC).", "r²SCAN+rVV10 single point of a slab in our DFT code, 5 runs (60 to 144 atoms): 27 to 645 s each on 16 vCPUs (AMD EPYC, Intel Xeon)."]}